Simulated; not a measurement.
{"series": "Single impacts of He at 25 eV on bare W(100), along the normal", "what_changes": "the aim", "about": "These values are gathered from the members' own records, and the series may have further members that aren't given here. A pair of members is compared in the methods that have both. The methods disagree on it if two put it in opposite orders, each by more than any stated margin, and it's otherwise too close to tell if one is within that margin. Signs are counted likewise. A percentage is null where the mean size is within the margin. Agreement between methods doesn't show that they're right.", "quantities": [{"quantity": "the share of its energy that the projectile takes away, in %", "methods_and_checks": ["Each value is from one trajectory of a neutral atom into a slab at rest, by Born–Oppenheimer dynamics in VASP in the functional that is named. In r²SCAN this method passed our check against measured scattering and trapping of noble gases on Pt and W, which doesn't test damage or sputtering. The periodic cells are small, which can change what leaves and the damage. Such cells were tested against much larger ones with Ar, on a learned potential. Where either cell lost an atom off its top, both lost as many in about 70%. The counts of broken bonds differed by 28% of their mean. Bonds are judged by distance."], "members": [{"member": "point 1 of an evenly scattered sequence", "note": "In r²SCAN: The He is reflected, and keeps 23.21 eV (92.8% of its energy). Nothing else leaves within 100 fs. No bond is left broken or new.", "r²SCAN": 92.8}, {"member": "point 2 of an evenly scattered sequence", "note": "In r²SCAN: The He is reflected, and keeps 22.43 eV (89.7% of its energy). Nothing else leaves within 94 fs. No bond is left broken or new.", "r²SCAN": 89.7}, {"member": "point 3 of an evenly scattered sequence", "note": "In r²SCAN: The He hasn't left by the end, when it's 3.1 Å beneath the host's top, with 0.6 eV of kinetic energy. Once relaxed it lies 3.0 Å beneath the host's top, 1.83 Å from the nearest W. Nothing leaves within 409 fs. Once relaxed, the slab's remaining atoms are within 0.4 Å of their places, and no bond between them is broken or new. Its own record lists a doubt."}, {"member": "point 4 of an evenly scattered sequence", "note": "In r²SCAN: The He is reflected, and keeps 21.60 eV (86.4% of its energy). Nothing else leaves within 110 fs. No bond is left broken or new.", "r²SCAN": 86.4}, {"member": "point 5 of an evenly scattered sequence", "note": "In r²SCAN: The He hasn't left by the end, when it's 3.5 Å beneath the host's top, with 0.4 eV of kinetic energy. Once relaxed it lies 2.2 Å beneath the host's top, 1.75 Å from the nearest W. Nothing leaves within 400 fs. Once relaxed, atoms of the slab that have moved by over 1 Å: none. The furthest move is 0.88 Å. Bonds between its remaining atoms that are broken: 1 W–W. New ones: none. Its own record lists a doubt."}, {"member": "point 6 of an evenly scattered sequence", "note": "In r²SCAN: The He is reflected, and keeps 16.85 eV (67.4% of its energy). Nothing else leaves within 175 fs. Its own record lists a doubt.", "r²SCAN": 67.4}, {"member": "point 7 of an evenly scattered sequence", "note": "In r²SCAN: The He is reflected, and keeps 21.46 eV (85.8% of its energy). Nothing else leaves within 109 fs. No bond is left broken or new.", "r²SCAN": 85.8}, {"member": "point 8 of an evenly scattered sequence", "note": "In r²SCAN: The He is reflected, and keeps 23.20 eV (92.8% of its energy). Nothing else leaves within 96 fs. No bond is left broken or new.", "r²SCAN": 92.8}, {"member": "point 9 of an evenly scattered sequence", "note": "In r²SCAN: The He is reflected, and keeps 20.98 eV (83.9% of its energy). Nothing else leaves within 136 fs. No bond is left broken or new.", "r²SCAN": 83.9}, {"member": "point 10 of an evenly scattered sequence", "note": "In r²SCAN: The He is reflected, and keeps 23.83 eV (95.3% of its energy). Nothing else leaves within 97 fs. No bond is left broken or new.", "r²SCAN": 95.3}, {"member": "point 11 of an evenly scattered sequence", "note": "In r²SCAN: The He hasn't left by the end, when it's 9.1 Å beneath the host's top, with 0.6 eV of kinetic energy. Once relaxed it lies 8.4 Å beneath the host's top, 1.85 Å from the nearest W. Nothing leaves within 341 fs. Once relaxed, the slab's remaining atoms are within 0.2 Å of their places, and no bond between them is broken or new. Its own record lists a doubt."}, {"member": "point 12 of an evenly scattered sequence", "note": "In r²SCAN: The He is reflected, and keeps 20.54 eV (82.2% of its energy). Nothing else leaves within 105 fs. No bond is left broken or new.", "r²SCAN": 82.2}, {"member": "point 13 of an evenly scattered sequence", "note": "In r²SCAN: The He is reflected, and keeps 20.28 eV (81.1% of its energy). Nothing else leaves within 215 fs. No bond is left broken or new.", "r²SCAN": 81.1}, {"member": "point 14 of an evenly scattered sequence", "note": "In r²SCAN: The He is reflected, and keeps 22.95 eV (91.8% of its energy). Nothing else leaves within 97 fs. No bond is left broken or new.", "r²SCAN": 91.8}, {"member": "point 15 of an evenly scattered sequence", "note": "In r²SCAN: The He is still trapped at the end, and once relaxed lies 4.7 Å beneath the host's top, 1.91 Å from the nearest W. Nothing leaves within 422 fs. Once relaxed, the slab's remaining atoms are within 0.2 Å of their places, and no bond between them is broken or new. Its own record lists a doubt.", "r²SCAN": 0.0}, {"member": "point 16 of an evenly scattered sequence", "note": "In r²SCAN: The He is reflected, and keeps 23.54 eV (94.2% of its energy). Nothing else leaves within 93 fs. No bond is left broken or new.", "r²SCAN": 94.2}, {"member": "point 17 of an evenly scattered sequence", "note": "In r²SCAN: The He is reflected, and keeps 7.16 eV (28.7% of its energy). Nothing else leaves within 539 fs. Once relaxed, atoms of the slab that have moved by over 1 Å: 1 W (it began level with the host's top). The furthest move is 2.78 Å. Bonds between its remaining atoms that are broken: 6 W–W. New ones: 1 W–W (2.47 Å). Its own record lists a doubt.", "r²SCAN": 28.7}, {"member": "point 18 of an evenly scattered sequence", "note": "In r²SCAN: The He goes right through the slab, and keeps 21.70 eV (86.8% of its energy). Nothing else leaves within 133 fs. No bond is left broken or new. Its own record lists a doubt."}, {"member": "point 19 of an evenly scattered sequence", "note": "In r²SCAN: The He is reflected, and keeps 13.77 eV (55.1% of its energy). Nothing else leaves within 257 fs. Its own record lists a doubt.", "r²SCAN": 55.1}, {"member": "point 20 of an evenly scattered sequence", "note": "In r²SCAN: The He is reflected, and keeps 22.16 eV (88.6% of its energy). Nothing else leaves within 104 fs. No bond is left broken or new.", "r²SCAN": 88.6}, {"member": "point 21 of an evenly scattered sequence", "note": "In r²SCAN: The He is reflected, and keeps 23.61 eV (94.5% of its energy). Nothing else leaves within 101 fs. No bond is left broken or new.", "r²SCAN": 94.5}, {"member": "point 22 of an evenly scattered sequence", "note": "In r²SCAN: The He is reflected, and keeps 23.66 eV (94.6% of its energy). Nothing else leaves within 90 fs. No bond is left broken or new. Its own record lists a doubt.", "r²SCAN": 94.6}, {"member": "point 23 of an evenly scattered sequence", "note": "In r²SCAN: The He hasn't left by the end, when it's 5.7 Å beneath the host's top, with 0.5 eV of kinetic energy. Once relaxed it lies 5.4 Å beneath the host's top, 1.90 Å from the nearest W. Nothing leaves within 463 fs. Once relaxed, the slab's remaining atoms are within 0.2 Å of their places, and no bond between them is broken or new."}, {"member": "point 24 of an evenly scattered sequence", "note": "In r²SCAN: The He hasn't left by the end, when it's 8.2 Å beneath the host's top, with 1.3 eV of kinetic energy. Once relaxed it lies 8.4 Å beneath the host's top, 1.85 Å from the nearest W. Nothing leaves within 382 fs. Once relaxed, the slab's remaining atoms are within 0.2 Å of their places, and no bond between them is broken or new. Its own record lists a doubt."}, {"member": "point 25 of an evenly scattered sequence", "note": "In r²SCAN: The He is reflected, and keeps 7.10 eV (28.4% of its energy). Nothing else leaves within 351 fs. No bond is left broken or new.", "r²SCAN": 28.4}, {"member": "point 26 of an evenly scattered sequence", "note": "In r²SCAN: The He is reflected, and keeps 15.58 eV (62.3% of its energy). Nothing else leaves within 205 fs. Its own record lists a doubt.", "r²SCAN": 62.3}, {"member": "point 27 of an evenly scattered sequence", "note": "In r²SCAN: The He is reflected, and keeps 23.79 eV (95.2% of its energy). Nothing else leaves within 93 fs. No bond is left broken or new.", "r²SCAN": 95.2}, {"member": "point 28 of an evenly scattered sequence", "note": "In r²SCAN: The He is reflected, and keeps 23.93 eV (95.7% of its energy). Nothing else leaves within 101 fs. No bond is left broken or new.", "r²SCAN": 95.7}, {"member": "point 29 of an evenly scattered sequence", "note": "In r²SCAN: The He is reflected, and keeps 23.05 eV (92.2% of its energy). Nothing else leaves within 96 fs. No bond is left broken or new.", "r²SCAN": 92.2}, {"member": "point 30 of an evenly scattered sequence", "note": "In r²SCAN: The He hasn't left by the end, when it's 5.6 Å beneath the host's top, with 0.6 eV of kinetic energy. Once relaxed it lies 5.4 Å beneath the host's top, 1.91 Å from the nearest W. Nothing leaves within 281 fs. Once relaxed, the slab's remaining atoms are within 0.2 Å of their places, and no bond between them is broken or new."}, {"member": "point 31 of an evenly scattered sequence", "note": "In r²SCAN: The He hasn't left by the end, when it's 6.7 Å beneath the host's top, with 0.4 eV of kinetic energy. Once relaxed it lies 6.3 Å beneath the host's top, 1.86 Å from the nearest W. Nothing leaves within 325 fs. Once relaxed, the slab's remaining atoms are within 0.2 Å of their places, and no bond between them is broken or new."}, {"member": "point 32 of an evenly scattered sequence", "note": "In r²SCAN: The He is reflected, and keeps 19.85 eV (79.4% of its energy). Nothing else leaves within 128 fs. No bond is left broken or new.", "r²SCAN": 79.4}]}, {"quantity": "the projectile's greatest depth beneath the host's highest atom, in Å", "methods_and_checks": ["Each value is from one trajectory of a neutral atom into a slab at rest, by Born–Oppenheimer dynamics in VASP in the functional that is named. In r²SCAN this method passed our check against measured scattering and trapping of noble gases on Pt and W, which doesn't test damage or sputtering."], "members": [{"member": "point 1 of an evenly scattered sequence", "r²SCAN": 0.7}, {"member": "point 2 of an evenly scattered sequence", "r²SCAN": 0.59}, {"member": "point 3 of an evenly scattered sequence", "note": "Its own record lists a doubt.", "r²SCAN": 5.95}, {"member": "point 4 of an evenly scattered sequence", "r²SCAN": -0.1}, {"member": "point 5 of an evenly scattered sequence", "note": "Its own record lists a doubt.", "r²SCAN": 8.5}, {"member": "point 6 of an evenly scattered sequence", "note": "Its own record lists a doubt.", "r²SCAN": 0.79}, {"member": "point 7 of an evenly scattered sequence", "r²SCAN": 0.69}, {"member": "point 8 of an evenly scattered sequence", "r²SCAN": 0.53}, {"member": "point 9 of an evenly scattered sequence", "r²SCAN": 2.07}, {"member": "point 10 of an evenly scattered sequence", "r²SCAN": -0.77}, {"member": "point 11 of an evenly scattered sequence", "note": "Its own record lists a doubt.", "r²SCAN": 9.76}, {"member": "point 12 of an evenly scattered sequence", "r²SCAN": 0.72}, {"member": "point 13 of an evenly scattered sequence", "r²SCAN": 0.92}, {"member": "point 14 of an evenly scattered sequence", "r²SCAN": 0.56}, {"member": "point 15 of an evenly scattered sequence", "note": "Its own record lists a doubt.", "r²SCAN": 5.47}, {"member": "point 16 of an evenly scattered sequence", "r²SCAN": -0.87}, {"member": "point 17 of an evenly scattered sequence", "note": "Its own record lists a doubt.", "r²SCAN": 4.27}, {"member": "point 18 of an evenly scattered sequence", "note": "It goes right through the slab. Its own record lists a doubt."}, {"member": "point 19 of an evenly scattered sequence", "note": "Its own record lists a doubt.", "r²SCAN": 3.88}, {"member": "point 20 of an evenly scattered sequence", "r²SCAN": 0.66}, {"member": "point 21 of an evenly scattered sequence", "r²SCAN": -0.43}, {"member": "point 22 of an evenly scattered sequence", "note": "Its own record lists a doubt.", "r²SCAN": -0.85}, {"member": "point 23 of an evenly scattered sequence", "r²SCAN": 8.22}, {"member": "point 24 of an evenly scattered sequence", "note": "Its own record lists a doubt.", "r²SCAN": 9.67}, {"member": "point 25 of an evenly scattered sequence", "r²SCAN": 3.49}, {"member": "point 26 of an evenly scattered sequence", "note": "Its own record lists a doubt.", "r²SCAN": 3.55}, {"member": "point 27 of an evenly scattered sequence", "r²SCAN": -0.8}, {"member": "point 28 of an evenly scattered sequence", "r²SCAN": -0.46}, {"member": "point 29 of an evenly scattered sequence", "r²SCAN": 0.82}, {"member": "point 30 of an evenly scattered sequence", "r²SCAN": 8.85}, {"member": "point 31 of an evenly scattered sequence", "r²SCAN": 6.66}, {"member": "point 32 of an evenly scattered sequence", "r²SCAN": 2.57}]}, {"quantity": "the greatest kinetic energy of any of the slab's atoms, in eV", "methods_and_checks": ["Each value is from one trajectory of a neutral atom into a slab at rest, by Born–Oppenheimer dynamics in VASP in the functional that is named. In r²SCAN this method passed our check against measured scattering and trapping of noble gases on Pt and W, which doesn't test damage or sputtering."], "members": [{"member": "point 1 of an evenly scattered sequence", "r²SCAN": 1.35}, {"member": "point 2 of an evenly scattered sequence", "r²SCAN": 1.51}, {"member": "point 3 of an evenly scattered sequence", "note": "Its own record lists a doubt.", "r²SCAN": 3.5}, {"member": "point 4 of an evenly scattered sequence", "r²SCAN": 1.67}, {"member": "point 5 of an evenly scattered sequence", "note": "Its own record lists a doubt.", "r²SCAN": 1.71}, {"member": "point 6 of an evenly scattered sequence", "note": "Its own record lists a doubt.", "r²SCAN": 2.63}, {"member": "point 7 of an evenly scattered sequence", "r²SCAN": 1.91}, {"member": "point 8 of an evenly scattered sequence", "r²SCAN": 1.73}, {"member": "point 9 of an evenly scattered sequence", "r²SCAN": 1.55}, {"member": "point 10 of an evenly scattered sequence", "r²SCAN": 1.23}, {"member": "point 11 of an evenly scattered sequence", "note": "Its own record lists a doubt.", "r²SCAN": 1.94}, {"member": "point 12 of an evenly scattered sequence", "r²SCAN": 1.18}, {"member": "point 13 of an evenly scattered sequence", "r²SCAN": 1.55}, {"member": "point 14 of an evenly scattered sequence", "r²SCAN": 1.73}, {"member": "point 15 of an evenly scattered sequence", "note": "Its own record lists a doubt.", "r²SCAN": 1.73}, {"member": "point 16 of an evenly scattered sequence", "r²SCAN": 1.51}, {"member": "point 17 of an evenly scattered sequence", "note": "Its own record lists a doubt.", "r²SCAN": 1.87}, {"member": "point 18 of an evenly scattered sequence", "note": "Its own record lists a doubt.", "r²SCAN": 0.85}, {"member": "point 19 of an evenly scattered sequence", "note": "Its own record lists a doubt.", "r²SCAN": 1.52}, {"member": "point 20 of an evenly scattered sequence", "r²SCAN": 1.53}, {"member": "point 21 of an evenly scattered sequence", "r²SCAN": 0.84}, {"member": "point 22 of an evenly scattered sequence", "note": "Its own record lists a doubt.", "r²SCAN": 1.39}, {"member": "point 23 of an evenly scattered sequence", "r²SCAN": 3.35}, {"member": "point 24 of an evenly scattered sequence", "note": "Its own record lists a doubt.", "r²SCAN": 1.76}, {"member": "point 25 of an evenly scattered sequence", "r²SCAN": 2.18}, {"member": "point 26 of an evenly scattered sequence", "note": "Its own record lists a doubt.", "r²SCAN": 1.86}, {"member": "point 27 of an evenly scattered sequence", "r²SCAN": 1.23}, {"member": "point 28 of an evenly scattered sequence", "r²SCAN": 0.85}, {"member": "point 29 of an evenly scattered sequence", "r²SCAN": 1.01}, {"member": "point 30 of an evenly scattered sequence", "r²SCAN": 1.69}, {"member": "point 31 of an evenly scattered sequence", "r²SCAN": 1.75}, {"member": "point 32 of an evenly scattered sequence", "r²SCAN": 1.08}]}, {"quantity": "the potential energy at the step with the greatest force on the projectile, in eV", "methods_and_checks": ["Single points in VASP on structures from one r²SCAN trajectory for each member, counted from the slab at rest and the projectile far away. All the methods share those structures, and what an impact leaves is partly chance, so their agreement doesn't make a jump between members a trend. No such energy has been checked against a measurement."], "members": [{"member": "point 1 of an evenly scattered sequence", "r²SCAN": 20.14, "r²SCAN+rVV10": 20.09, "PBEsol": 19.59, "RPBE": 20.58}, {"member": "point 2 of an evenly scattered sequence", "r²SCAN": 21.66, "r²SCAN+rVV10": 21.61, "PBEsol": 21.1, "RPBE": 22.08}, {"member": "point 3 of an evenly scattered sequence", "note": "Its own record lists a doubt.", "r²SCAN": 19.35, "r²SCAN+rVV10": 19.3, "PBEsol": 18.76, "RPBE": 19.8}, {"member": "point 4 of an evenly scattered sequence", "r²SCAN": 22.54, "r²SCAN+rVV10": 22.5, "PBEsol": 22.01, "RPBE": 22.98}, {"member": "point 5 of an evenly scattered sequence", "note": "Its own record lists a doubt.", "r²SCAN": 22.2, "r²SCAN+rVV10": 22.15, "PBEsol": 21.53, "RPBE": 22.56}, {"member": "point 6 of an evenly scattered sequence", "note": "Its own record lists a doubt.", "r²SCAN": 21.65, "r²SCAN+rVV10": 21.59, "PBEsol": 21.02, "RPBE": 22.17}, {"member": "point 7 of an evenly scattered sequence", "r²SCAN": 23.83, "r²SCAN+rVV10": 23.78, "PBEsol": 23.27, "RPBE": 24.31}, {"member": "point 8 of an evenly scattered sequence", "r²SCAN": 23.4, "r²SCAN+rVV10": 23.36, "PBEsol": 22.85, "RPBE": 23.84}, {"member": "point 9 of an evenly scattered sequence", "r²SCAN": 20.1, "r²SCAN+rVV10": 20.06, "PBEsol": 19.56, "RPBE": 20.64}, {"member": "point 10 of an evenly scattered sequence", "r²SCAN": 18.53, "r²SCAN+rVV10": 18.49, "PBEsol": 18.07, "RPBE": 18.92}, {"member": "point 11 of an evenly scattered sequence", "note": "Its own record lists a doubt.", "r²SCAN": 21.23, "r²SCAN+rVV10": 21.2, "PBEsol": 20.34, "RPBE": 21.59}, {"member": "point 12 of an evenly scattered sequence", "r²SCAN": 17.62, "r²SCAN+rVV10": 17.57, "PBEsol": 17.08, "RPBE": 18.09}, {"member": "point 13 of an evenly scattered sequence", "r²SCAN": 20.17, "r²SCAN+rVV10": 20.11, "PBEsol": 19.57, "RPBE": 20.63}, {"member": "point 14 of an evenly scattered sequence", "r²SCAN": 23.27, "r²SCAN+rVV10": 23.23, "PBEsol": 22.71, "RPBE": 23.73}, {"member": "point 15 of an evenly scattered sequence", "note": "Its own record lists a doubt.", "r²SCAN": 21.93, "r²SCAN+rVV10": 21.87, "PBEsol": 21.34, "RPBE": 22.4}, {"member": "point 16 of an evenly scattered sequence", "r²SCAN": 21.18, "r²SCAN+rVV10": 21.15, "PBEsol": 20.73, "RPBE": 21.59}, {"member": "point 17 of an evenly scattered sequence", "note": "Its own record lists a doubt.", "r²SCAN": 23.57, "r²SCAN+rVV10": 23.5, "PBEsol": 22.96, "RPBE": 24.01}, {"member": "point 18 of an evenly scattered sequence", "note": "Its own record lists a doubt.", "r²SCAN": 16.02, "r²SCAN+rVV10": 15.96, "PBEsol": 15.43, "RPBE": 16.43}, {"member": "point 19 of an evenly scattered sequence", "note": "Its own record lists a doubt.", "r²SCAN": 21.21, "r²SCAN+rVV10": 21.15, "PBEsol": 20.49, "RPBE": 21.54}, {"member": "point 20 of an evenly scattered sequence", "r²SCAN": 21.67, "r²SCAN+rVV10": 21.61, "PBEsol": 21.08, "RPBE": 22.14}, {"member": "point 21 of an evenly scattered sequence", "r²SCAN": 15.08, "r²SCAN+rVV10": 15.04, "PBEsol": 14.63, "RPBE": 15.45}, {"member": "point 22 of an evenly scattered sequence", "note": "Its own record lists a doubt.", "r²SCAN": 20.48, "r²SCAN+rVV10": 20.45, "PBEsol": 20.02, "RPBE": 20.87}, {"member": "point 23 of an evenly scattered sequence", "r²SCAN": 22.43, "r²SCAN+rVV10": 22.37, "PBEsol": 21.83, "RPBE": 22.91}, {"member": "point 24 of an evenly scattered sequence", "note": "Its own record lists a doubt.", "r²SCAN": 22.36, "r²SCAN+rVV10": 22.31, "PBEsol": 21.77, "RPBE": 22.83}, {"member": "point 25 of an evenly scattered sequence", "r²SCAN": 20.16, "r²SCAN+rVV10": 20.11, "PBEsol": 19.61, "RPBE": 20.63}, {"member": "point 26 of an evenly scattered sequence", "note": "Its own record lists a doubt.", "r²SCAN": 19.35, "r²SCAN+rVV10": 19.29, "PBEsol": 18.71, "RPBE": 19.81}, {"member": "point 27 of an evenly scattered sequence", "r²SCAN": 19.11, "r²SCAN+rVV10": 19.08, "PBEsol": 18.65, "RPBE": 19.5}, {"member": "point 28 of an evenly scattered sequence", "r²SCAN": 15.12, "r²SCAN+rVV10": 15.09, "PBEsol": 14.69, "RPBE": 15.5}, {"member": "point 29 of an evenly scattered sequence", "r²SCAN": 17.55, "r²SCAN+rVV10": 17.5, "PBEsol": 17.01, "RPBE": 17.98}, {"member": "point 30 of an evenly scattered sequence", "r²SCAN": 22.33, "r²SCAN+rVV10": 22.28, "PBEsol": 21.78, "RPBE": 22.89}, {"member": "point 31 of an evenly scattered sequence", "r²SCAN": 19.88, "r²SCAN+rVV10": 19.83, "PBEsol": 19.29, "RPBE": 20.37}, {"member": "point 32 of an evenly scattered sequence", "r²SCAN": 18.21, "r²SCAN+rVV10": 18.15, "PBEsol": 17.58, "RPBE": 18.58}], "agreement": {"margin": 0.2, "all methods": {"on_each_member's_sign": {"agree": 32, "disagree": 0}, "on_each_pair's_order": {"agree": 468, "disagree": 0, "too_close_to_tell": 28}}, "r²SCAN+rVV10 against r²SCAN": {"on_each_member's_sign": {"agree": 32, "disagree": 0}, "on_each_pair's_order": {"agree": 472, "disagree": 0, "too_close_to_tell": 24}, "mean_difference": -0.0484, "mean_absolute_difference_as_percent_of_the_mean_size": 0.2, "mean_absolute_difference_in_changes_between_members_as_percent_of_their_mean_size": 0.5}, "PBEsol against r²SCAN": {"on_each_member's_sign": {"agree": 32, "disagree": 0}, "on_each_pair's_order": {"agree": 469, "disagree": 0, "too_close_to_tell": 27}, "mean_difference": -0.571, "mean_absolute_difference_as_percent_of_the_mean_size": 2.8, "mean_absolute_difference_in_changes_between_members_as_percent_of_their_mean_size": 3.5}, "RPBE against r²SCAN": {"on_each_member's_sign": {"agree": 32, "disagree": 0}, "on_each_pair's_order": {"agree": 470, "disagree": 0, "too_close_to_tell": 26}, "mean_difference": 0.438, "mean_absolute_difference_as_percent_of_the_mean_size": 2.1, "mean_absolute_difference_in_changes_between_members_as_percent_of_their_mean_size": 2.3}}}, {"quantity": "the lasting energy of the relaxed slab and of all that left it, in eV", "methods_and_checks": ["Single points in VASP on structures from one r²SCAN trajectory for each member, counted from the slab at rest and the projectile far away. All the methods share those structures, and what an impact leaves is partly chance, so their agreement doesn't make a jump between members a trend. No such energy has been checked against a measurement. The periodic cells are small, which can change what leaves and the damage. Such cells were tested against much larger ones with Ar, on a learned potential. Where either cell lost an atom off its top, both lost as many in about 70%. The counts of broken bonds differed by 28% of their mean. Bonds are judged by distance."], "members": [{"member": "point 1 of an evenly scattered sequence", "note": "No bond is left broken or new."}, {"member": "point 2 of an evenly scattered sequence", "note": "No bond is left broken or new."}, {"member": "point 3 of an evenly scattered sequence", "note": "One k-point couples the damage to its periodic images, so each method's value includes +0.07 eV, by which a shifted 2×2 mesh changes r²SCAN's on the same structures. Its own record lists a doubt.", "r²SCAN": 6.04, "r²SCAN+rVV10": 6.02, "PBEsol": 5.69, "RPBE": 6.22}, {"member": "point 4 of an evenly scattered sequence", "note": "No bond is left broken or new."}, {"member": "point 5 of an evenly scattered sequence", "note": "One k-point couples the damage to its periodic images, so each method's value includes +0.12 eV, by which a shifted 2×2 mesh changes r²SCAN's on the same structures. Its own record lists a doubt.", "r²SCAN": 5.71, "r²SCAN+rVV10": 5.71, "PBEsol": 5.32, "RPBE": 5.66}, {"member": "point 6 of an evenly scattered sequence", "note": "It's left out, since the top layer's zigzag seems only to have turned by 90°, which costs nothing. Its own record lists a doubt."}, {"member": "point 7 of an evenly scattered sequence", "note": "No bond is left broken or new."}, {"member": "point 8 of an evenly scattered sequence", "note": "No bond is left broken or new."}, {"member": "point 9 of an evenly scattered sequence", "note": "No bond is left broken or new."}, {"member": "point 10 of an evenly scattered sequence", "note": "No bond is left broken or new."}, {"member": "point 11 of an evenly scattered sequence", "note": "One k-point couples the damage to its periodic images, so each method's value includes +0.07 eV, by which a shifted 2×2 mesh changes r²SCAN's on the same structures. Its own record lists a doubt.", "r²SCAN": 5.82, "r²SCAN+rVV10": 5.8, "PBEsol": 5.59, "RPBE": 6.13}, {"member": "point 12 of an evenly scattered sequence", "note": "No bond is left broken or new."}, {"member": "point 13 of an evenly scattered sequence", "note": "No bond is left broken or new."}, {"member": "point 14 of an evenly scattered sequence", "note": "No bond is left broken or new."}, {"member": "point 15 of an evenly scattered sequence", "note": "One k-point couples the damage to its periodic images, so each method's value includes +0.02 eV, by which a shifted 2×2 mesh changes r²SCAN's on the same structures. Its own record lists a doubt.", "r²SCAN": 6.24, "r²SCAN+rVV10": 6.21, "PBEsol": 5.88, "RPBE": 6.53}, {"member": "point 16 of an evenly scattered sequence", "note": "No bond is left broken or new."}, {"member": "point 17 of an evenly scattered sequence", "note": "One k-point couples the damage to its periodic images, so each method's value includes +0.05 eV, by which a shifted 2×2 mesh changes r²SCAN's on the same structures. Its own record lists a doubt.", "r²SCAN": 1.59, "r²SCAN+rVV10": 1.69, "PBEsol": 1.48, "RPBE": 1.29}, {"member": "point 18 of an evenly scattered sequence", "note": "No bond is left broken or new. Its own record lists a doubt."}, {"member": "point 19 of an evenly scattered sequence", "note": "It's left out, since the top layer's zigzag seems only to have turned by 90°, which costs nothing. Its own record lists a doubt."}, {"member": "point 20 of an evenly scattered sequence", "note": "No bond is left broken or new."}, {"member": "point 21 of an evenly scattered sequence", "note": "No bond is left broken or new."}, {"member": "point 22 of an evenly scattered sequence", "note": "No bond is left broken or new. Its own record lists a doubt."}, {"member": "point 23 of an evenly scattered sequence", "note": "One k-point couples the damage to its periodic images, so each method's value includes +0.02 eV, by which a shifted 2×2 mesh changes r²SCAN's on the same structures.", "r²SCAN": 6.17, "r²SCAN+rVV10": 6.14, "PBEsol": 5.83, "RPBE": 6.48}, {"member": "point 24 of an evenly scattered sequence", "note": "One k-point couples the damage to its periodic images, so each method's value includes +0.09 eV, by which a shifted 2×2 mesh changes r²SCAN's on the same structures. Its own record lists a doubt.", "r²SCAN": 5.89, "r²SCAN+rVV10": 5.86, "PBEsol": 5.64, "RPBE": 6.19}, {"member": "point 25 of an evenly scattered sequence", "note": "No bond is left broken or new."}, {"member": "point 26 of an evenly scattered sequence", "note": "It's left out, since the top layer's zigzag seems only to have turned by 90°, which costs nothing. Its own record lists a doubt."}, {"member": "point 27 of an evenly scattered sequence", "note": "No bond is left broken or new."}, {"member": "point 28 of an evenly scattered sequence", "note": "No bond is left broken or new."}, {"member": "point 29 of an evenly scattered sequence", "note": "No bond is left broken or new."}, {"member": "point 30 of an evenly scattered sequence", "note": "One k-point couples the damage to its periodic images, so each method's value includes +0.13 eV, by which a shifted 2×2 mesh changes r²SCAN's on the same structures.", "r²SCAN": 6.21, "r²SCAN+rVV10": 6.18, "PBEsol": 5.86, "RPBE": 6.54}, {"member": "point 31 of an evenly scattered sequence", "note": "One k-point couples the damage to its periodic images, so each method's value includes -0.01 eV, by which a shifted 2×2 mesh changes r²SCAN's on the same structures.", "r²SCAN": 6.23, "r²SCAN+rVV10": 6.2, "PBEsol": 5.85, "RPBE": 6.52}, {"member": "point 32 of an evenly scattered sequence", "note": "No bond is left broken or new."}], "agreement": {"margin": 0.3, "all methods": {"on_each_member's_sign": {"agree": 9, "disagree": 0}, "on_each_pair's_order": {"agree": 13, "disagree": 0, "too_close_to_tell": 23}}, "r²SCAN+rVV10 against r²SCAN": {"on_each_member's_sign": {"agree": 9, "disagree": 0}, "on_each_pair's_order": {"agree": 20, "disagree": 0, "too_close_to_tell": 16}, "mean_difference": -0.01, "mean_absolute_difference_as_percent_of_the_mean_size": 0.6, "mean_absolute_difference_in_changes_between_members_as_percent_of_their_mean_size": 3.0}, "PBEsol against r²SCAN": {"on_each_member's_sign": {"agree": 9, "disagree": 0}, "on_each_pair's_order": {"agree": 13, "disagree": 0, "too_close_to_tell": 23}, "mean_difference": -0.307, "mean_absolute_difference_as_percent_of_the_mean_size": 5.5, "mean_absolute_difference_in_changes_between_members_as_percent_of_their_mean_size": 8.5}, "RPBE against r²SCAN": {"on_each_member's_sign": {"agree": 9, "disagree": 0}, "on_each_pair's_order": {"agree": 20, "disagree": 0, "too_close_to_tell": 16}, "mean_difference": 0.184, "mean_absolute_difference_as_percent_of_the_mean_size": 4.7, "mean_absolute_difference_in_changes_between_members_as_percent_of_their_mean_size": 18.2}}}]}